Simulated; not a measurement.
{"material": "P2/c YTaO₄(001) on R-3m Sr₃V₂O₈(01-12)", "family": "junctions of semiconductors and insulators", "design": {"substrate": "Sr3V2O8", "film": "YTaO4", "fit": 1}, "method": "One abrupt interface between two stoichiometric slabs in vacuum, at 0 K, with the film strained to the substrate. Each crystal was relaxed beforehand in r²SCAN+rVV10 in VASP. The learned potential PET-MAD ranked its faces and endings, and with D3 chose the arrangement, and but for a ferromagnet set the film's thinning and inner displacements and each slab's far face, which DFT holds as they are. r²SCAN+rVV10 in our DFT code (PAW, 480 eV, dipole correction) relaxed up to 6 Å on each side of the interface, and the same atoms of each slab alone, for up to three pairs of endings. The values are those of the pair with the highest work of separation less what its two cuts cost in the potential. Band edges are those of the unstrained bulk crystals in HSE06, plus any spin–orbit shift from r²SCAN in VASP, lined up by the atoms' potentials in each slab's middle, and followed to the interface along any field there.", "check_against_measurements": {"summary": "The valence offsets were compared with published measurements on 103 pairs, whatever face was measured, and the conduction offsets on 40, many of them derived from measured gaps. They were 0.91 and 0.93 eV off (root mean square). Half of the valence offsets were within 0.38 eV, but 19 missed by over 1 eV, and the worst by 3.9 eV. Sorted afterwards, those with a face that is said to be made neutral by a partly filled plane, or with a warning of a field, did no better than predicting no change, and those with a gap of over 6 eV were about 1.2 eV off. The work and the dipole are unchecked. About a fifth of the library was added after this comparison: most of its magnets, ordered alloys and semimetals, every crystal of over 24 atoms, and those with Pr, Nd or a noble gas.", "properties": {"valence offset": {"bar": "missed, with a mean error in a change of 0.92 eV, against a bar of 0.35 and 1.76 for predicting no change", "least_change_taken_as_resolved": "0.95 eV"}, "conduction offset": {"bar": "missed, with a mean error in a change of 0.70 eV, against a bar of 0.35 and 1.42 for predicting no change", "least_change_taken_as_resolved": "0.95 eV"}}}, "known_limit": "An outer plane is only partly filled on YTaO₄(001) (which keeps O of a plane of O₂). Such a face's bare levels may be far from a real surface's, and so may the line-up where the crystals hardly bond. The comparison with measurements didn't count these among its partly filled polar planes. Our DFT code often warns that a k-mesh, which is shifted off Γ, lacks the crystal's symmetry. For 107 bulk crystals with that warning, the HSE06 gaps were within 0.1 eV of VASP's. Its effect on the slabs is untested.", "warnings": ["Nothing tests whether the two crystals would react, or whether this interface could be grown. Other faces, endings or oxygen contents can give very different values."], "substrate": {"formula": "Sr3V2O8", "space_group": "R-3m", "lattice_lengths_A": [5.579, 5.579, 20.135], "face": "(01-12)", "cells_in_the_ending": 1, "outer_planes_before_relaxing": "SrO, O at 0.5 Å, V at 1.2 Å, SrO₂ at 1.9 Å", "hse06_gap_eV": 5.23, "spin_orbit_coupling_included": true, "bare_ionisation_energy_eV": 7.27, "bare_electron_affinity_eV": 2.04}, "film": {"formula": "YTaO4", "space_group": "P2/c", "lattice_lengths_A": [5.108, 5.432, 5.293], "face": "(001)", "cells_in_the_ending": 1, "outer_planes_before_relaxing": "O, O at 0.5 Å, YTa at 1.3 Å, O at 2.1 Å", "hse06_gap_eV": 5.63, "spin_orbit_coupling_included": true, "bare_ionisation_energy_eV": 8.63, "bare_electron_affinity_eV": 2.99}, "fit": "3 cells of YTaO₄(001) on 2 of Sr₃V₂O₈(01-12), with [010] along [2-1-10], in 83.1 Å² and 256 atoms; the film is strained by +2.7% and −2.8% in the plane and +0.5% along its normal", "values": {"valence_offset_eV": -0.25, "conduction_offset_eV": 0.15, "work_of_separation_J_per_m2": 1.14, "shortest_distance_across_A": 2.22, "interface_dipole_eV": 1.11, "alignment": "between types I and II, as the two conduction edges are nearly level"}, "standard_errors": {}, "definitions": {"valence_offset_eV": "The film's valence edge less the substrate's.", "conduction_offset_eV": "The film's conduction edge less the substrate's.", "work_of_separation_J_per_m2": "The energy to part the interface into two relaxed slabs, with the film still strained.", "shortest_distance_across_A": "The shortest distance between an atom of the substrate and one of the film.", "interface_dipole_eV": "How far joining raises the film's levels against the substrate's, from where a common vacuum level puts them."}, "search": ["the learned potential PET-MAD, with D3's dispersion, relaxed 32 placings, and has a work of separation of 1.16 J/m² for this one", "Sr₃V₂O₈ ends, before relaxing and in one cell of its face, in SrO, O at 0.5 Å, V at 1.2 Å, SrO₂ at 1.9 Å", "YTaO₄ ends, before relaxing and in one cell of its face, in O, O at 0.5 Å, YTa at 1.3 Å, O at 2.1 Å"], "other_endings": [], "bonding": "shortest distance across 2.22 Å (Y–O, the film's atom first); contacts within 1.17 times their covalent radii and 0.7 Å of both atoms' shortest: Y–O 4.8 per nm² at 2.22–2.44 Å, O–Sr 7.2 per nm² at 2.35–2.80 Å", "structure": {"cell_A": [[5.579, 0.0, 0.0], [0.0, 14.889, 0.0], [0.0, 0.0, 53.76]], "symbols": "O Sr O V O O Sr O O V O Sr O O Sr O V O O Sr O O V O Sr O O Sr O V O O Sr O O V O Sr O O Sr O V O O Sr O O V O Sr O O Sr O V O O Sr O O V O Sr O O Sr O V O O Sr O O V O Sr O O Sr O V O O Sr O O V O Sr O O Sr O V O O Sr O O V O Sr O O Sr O V O O Sr O O V O Sr O O Sr O V O O Sr O O V O Sr O O O Y Ta O O O O Y Ta O O O O Y Ta O O O O Y Ta O O O O Y Ta O O O O Y Ta O O O O Y Ta O O O O Y Ta O O O O Y Ta O O O O Y Ta O O O O Y Ta O O O O Y Ta O O O O Y Ta O O O O Y Ta O O O O Y Ta O O O O Y Ta O O O O Y Ta O O O O Y Ta O O O O Y Ta O O O O Y Ta O O O O Y Ta O O", "substrate_atoms": 130, "positions_from_the_learned_potential_A": [[2.36, 3.59, 6.56], [0.09, 2.87, 7.21], [2.17, 6.24, 7.33], [2.67, 4.71, 7.79], [4.3, 1.29, 8.6], [1.4, 1.45, 8.72], [0.25, 6.61, 8.91], [1.56, 4.33, 9.08], [4.35, 4.61, 8.34], [2.87, 1.16, 9.53], [2.74, 7.09, 10.31], [0.03, 2.87, 10.56], [2.99, 2.36, 10.76], [5.51, 5.38, 11.1], [2.81, 4.88, 11.34], [0.04, 0.68, 11.57], [5.58, 6.6, 12.3], [1.4, 3.37, 12.96], [4.18, 3.37, 12.96], [2.79, 1.17, 13.12], [4.18, 6.42, 13.28], [1.4, 6.42, 13.28], [5.58, 3.19, 13.94], [5.58, 1.66, 14.67], [2.79, 4.95, 14.88], [5.58, 4.41, 15.14], [2.79, 0.02, 15.45], [5.58, 6.93, 15.71], [2.79, 2.78, 15.92], [2.79, 1.25, 16.65], [4.18, 5.46, 17.31], [1.39, 5.46, 17.31], [5.58, 3.26, 17.47], [1.39, 1.07, 17.63], [4.18, 1.07, 17.63], [2.79, 5.28, 18.29], [2.79, 3.75, 19.03], [0.0, 7.04, 19.23], [2.79, 6.5, 19.49], [0.0, 2.11, 19.81], [2.79, 1.58, 20.07], [5.58, 4.87, 20.27], [5.58, 3.34, 21.01], [1.4, 0.1, 21.67], [4.18, 0.1, 21.67], [2.79, 5.35, 21.83], [4.18, 3.16, 21.99], [1.4, 3.16, 21.99], [5.58, 7.37, 22.65], [0.03, 5.78, 23.21], [2.79, 1.61, 23.57], [5.52, 1.09, 23.94], [2.97, 4.04, 24.24], [0.0, 3.65, 24.31], [2.92, 6.77, 24.31], [2.86, 5.4, 25.28], [4.31, 2.34, 26.46], [1.68, 1.84, 26.22], [5.57, 0.02, 26.5], [1.31, 5.32, 25.98], [4.16, 5.38, 26.39], [2.95, 1.87, 27.37], [3.43, 0.35, 28.02], [0.27, 3.94, 27.62], [2.31, 2.96, 28.59], [2.36, 11.03, 6.56], [0.09, 10.31, 7.21], [2.17, 13.69, 7.33], [2.67, 12.16, 7.79], [4.3, 8.73, 8.6], [1.4, 8.89, 8.72], [0.25, 14.06, 8.91], [1.56, 11.77, 9.08], [4.35, 12.05, 8.34], [2.87, 8.6, 9.53], [2.74, 14.54, 10.31], [0.03, 10.31, 10.56], [2.99, 9.8, 10.76], [5.51, 12.82, 11.1], [2.81, 12.32, 11.34], [0.04, 8.13, 11.57], [5.58, 14.05, 12.3], [1.4, 10.81, 12.96], [4.18, 10.81, 12.96], [2.79, 8.62, 13.12], [4.18, 13.87, 13.28], [1.4, 13.87, 13.28], [5.58, 10.63, 13.94], [5.58, 9.1, 14.67], [2.79, 12.4, 14.88], [5.58, 11.86, 15.14], [2.79, 7.47, 15.45], [5.58, 14.37, 15.71], [2.79, 10.22, 15.92], [2.79, 8.69, 16.65], [4.18, 12.9, 17.31], [1.39, 12.9, 17.31], [5.58, 10.71, 17.47], [1.39, 8.51, 17.63], [4.18, 8.51, 17.63], [2.79, 12.72, 18.29], [2.79, 11.19, 19.03], [0.0, 14.49, 19.23], [2.79, 13.95, 19.49], [0.0, 9.56, 19.81], [2.79, 9.02, 20.07], [5.58, 12.31, 20.27], [5.58, 10.78, 21.01], [1.4, 7.55, 21.67], [4.18, 7.55, 21.67], [2.79, 12.8, 21.83], [4.18, 10.6, 21.99], [1.4, 10.6, 21.99], [5.58, 14.81, 22.65], [5.55, 13.22, 23.18], [2.78, 9.05, 23.59], [0.07, 8.53, 23.91], [2.64, 11.53, 24.21], [5.57, 11.08, 24.23], [2.65, 14.25, 24.28], [2.73, 12.88, 25.26], [3.97, 9.24, 26.04], [1.27, 9.79, 26.17], [0.03, 7.45, 26.46], [1.45, 12.87, 26.38], [4.3, 12.82, 25.95], [2.65, 9.42, 27.13], [2.15, 8.16, 28.15], [5.34, 11.29, 27.42], [3.21, 10.53, 28.29], [1.38, 4.17, 47.2], [4.49, 7.17, 47.04], [2.84, 5.73, 46.1], [0.13, 8.25, 46.17], [4.57, 4.58, 45.39], [1.07, 6.97, 45.05], [1.67, 4.44, 44.58], [3.69, 6.91, 44.33], [5.47, 5.58, 43.5], [2.48, 8.07, 43.48], [3.73, 4.22, 42.66], [1.7, 6.75, 42.24], [1.04, 4.14, 42.08], [4.64, 6.63, 41.64], [2.86, 5.29, 40.85], [0.29, 7.79, 40.84], [4.65, 8.93, 40.03], [0.97, 6.48, 39.53], [1.74, 8.79, 39.51], [3.65, 6.34, 39.01], [5.43, 5.02, 38.19], [2.43, 7.48, 38.2], [3.66, 8.64, 37.4], [1.72, 6.18, 36.89], [1.0, 8.51, 36.86], [4.64, 6.05, 36.35], [2.86, 4.71, 35.56], [0.29, 7.21, 35.56], [4.65, 8.34, 34.74], [1.02, 5.89, 34.32], [1.71, 8.24, 34.14], [3.7, 5.8, 33.71], [5.47, 4.48, 32.89], [2.48, 6.93, 32.88], [3.66, 8.03, 31.94], [1.66, 5.61, 31.78], [1.03, 8.02, 31.34], [4.57, 5.49, 30.98], [2.84, 4.22, 30.33], [0.22, 6.67, 30.18], [4.86, 7.65, 28.98], [1.31, 5.57, 29.17], [1.38, 9.13, 47.2], [4.49, 12.14, 47.04], [2.84, 10.7, 46.1], [0.13, 13.21, 46.17], [4.57, 9.54, 45.39], [1.07, 11.93, 45.05], [1.67, 9.4, 44.58], [3.69, 11.88, 44.33], [5.47, 10.54, 43.5], [2.48, 13.04, 43.48], [3.73, 9.18, 42.66], [1.7, 11.72, 42.24], [1.04, 9.1, 42.08], [4.64, 11.6, 41.64], [2.86, 10.26, 40.85], [0.29, 12.76, 40.84], [4.65, 13.89, 40.03], [0.97, 11.45, 39.53], [1.74, 13.75, 39.51], [3.65, 11.3, 39.01], [5.43, 9.98, 38.19], [2.43, 12.44, 38.2], [3.66, 13.6, 37.4], [1.72, 11.14, 36.89], [1.0, 13.47, 36.86], [4.64, 11.01, 36.35], [2.86, 9.67, 35.56], [0.29, 12.17, 35.56], [4.65, 13.31, 34.74], [1.01, 10.86, 34.32], [1.75, 13.2, 34.17], [3.68, 10.76, 33.75], [5.41, 9.37, 32.89], [2.47, 11.88, 32.91], [3.78, 12.94, 31.97], [1.55, 10.59, 31.86], [1.07, 13.05, 31.5], [4.36, 10.42, 31.15], [2.63, 9.35, 30.2], [5.44, 11.85, 30.58], [4.49, 12.84, 29.35], [0.94, 10.93, 29.43], [1.38, 14.09, 47.2], [4.49, 2.21, 47.04], [2.84, 0.77, 46.1], [0.13, 3.28, 46.17], [4.57, 14.5, 45.39], [1.07, 2.0, 45.05], [1.67, 14.36, 44.58], [3.69, 1.95, 44.33], [5.47, 0.61, 43.5], [2.48, 3.11, 43.48], [3.73, 14.14, 42.66], [1.7, 1.79, 42.24], [1.04, 14.06, 42.08], [4.64, 1.67, 41.64], [2.86, 0.33, 40.85], [0.29, 2.83, 40.84], [4.65, 3.97, 40.03], [0.97, 1.52, 39.53], [1.74, 3.82, 39.51], [3.65, 1.38, 39.01], [5.43, 0.05, 38.19], [2.43, 2.52, 38.2], [3.66, 3.68, 37.4], [1.72, 1.22, 36.89], [1.0, 3.54, 36.86], [4.64, 1.08, 36.35], [2.86, 14.63, 35.56], [0.29, 2.25, 35.56], [4.65, 3.38, 34.74], [1.0, 0.94, 34.27], [1.73, 3.26, 34.19], [3.66, 0.79, 33.72], [5.44, 14.4, 32.94], [2.46, 1.98, 32.91], [3.71, 3.11, 32.13], [1.67, 0.66, 31.68], [1.12, 3.01, 31.49], [4.49, 0.53, 31.08], [2.84, 14.26, 30.07], [0.23, 1.62, 30.33], [4.79, 2.91, 29.5], [0.98, 0.48, 29.08]], "relaxed_positions_A": [[2.36, 3.59, 6.56], [0.09, 2.87, 7.21], [2.17, 6.24, 7.33], [2.67, 4.71, 7.79], [4.3, 1.29, 8.6], [1.4, 1.45, 8.72], [0.25, 6.61, 8.91], [1.56, 4.33, 9.08], [4.35, 4.61, 8.34], [2.87, 1.16, 9.53], [2.74, 7.09, 10.31], [0.03, 2.87, 10.56], [2.99, 2.36, 10.76], [5.51, 5.38, 11.1], [2.81, 4.88, 11.34], [0.04, 0.68, 11.57], [5.58, 6.6, 12.3], [1.4, 3.37, 12.96], [4.18, 3.37, 12.96], [2.79, 1.17, 13.12], [4.18, 6.42, 13.28], [1.4, 6.42, 13.28], [5.58, 3.19, 13.94], [5.58, 1.66, 14.67], [2.79, 4.95, 14.88], [5.58, 4.41, 15.14], [2.79, 0.02, 15.45], [5.58, 6.93, 15.71], [2.79, 2.78, 15.92], [2.79, 1.25, 16.65], [4.18, 5.46, 17.31], [1.39, 5.46, 17.31], [5.58, 3.26, 17.47], [1.39, 1.07, 17.63], [4.18, 1.07, 17.63], [2.79, 5.28, 18.29], [2.79, 3.75, 19.03], [0.0, 7.04, 19.23], [2.79, 6.5, 19.49], [0.0, 2.11, 19.81], [2.79, 1.58, 20.07], [5.58, 4.87, 20.27], [5.58, 3.34, 21.01], [1.4, 0.1, 21.67], [4.18, 0.1, 21.67], [2.79, 5.35, 21.83], [4.18, 3.16, 21.99], [1.4, 3.16, 21.99], [5.58, 7.37, 22.65], [0.03, 5.78, 23.22], [2.79, 1.61, 23.58], [5.51, 1.09, 23.95], [2.99, 4.04, 24.25], [-0.0, 3.65, 24.3], [2.93, 6.78, 24.32], [2.86, 5.4, 25.29], [4.32, 2.37, 26.48], [1.71, 1.83, 26.21], [5.59, 0.03, 26.48], [1.29, 5.31, 25.97], [4.14, 5.39, 26.42], [2.95, 1.87, 27.38], [3.43, 0.35, 28.0], [0.27, 3.95, 27.63], [2.28, 2.92, 28.62], [2.36, 11.03, 6.56], [0.09, 10.31, 7.21], [2.17, 13.69, 7.33], [2.67, 12.16, 7.79], [4.3, 8.73, 8.6], [1.4, 8.89, 8.72], [0.25, 14.06, 8.91], [1.56, 11.77, 9.08], [4.35, 12.05, 8.34], [2.87, 8.6, 9.53], [2.74, 14.54, 10.31], [0.03, 10.31, 10.56], [2.99, 9.8, 10.76], [5.51, 12.82, 11.1], [2.81, 12.32, 11.34], [0.04, 8.13, 11.57], [5.58, 14.05, 12.3], [1.4, 10.81, 12.96], [4.18, 10.81, 12.96], [2.79, 8.62, 13.12], [4.18, 13.87, 13.28], [1.4, 13.87, 13.28], [5.58, 10.63, 13.94], [5.58, 9.1, 14.67], [2.79, 12.4, 14.88], [5.58, 11.86, 15.14], [2.79, 7.47, 15.45], [5.58, 14.37, 15.71], [2.79, 10.22, 15.92], [2.79, 8.69, 16.65], [4.18, 12.9, 17.31], [1.39, 12.9, 17.31], [5.58, 10.71, 17.47], [1.39, 8.51, 17.63], [4.18, 8.51, 17.63], [2.79, 12.72, 18.29], [2.79, 11.19, 19.03], [0.0, 14.49, 19.23], [2.79, 13.95, 19.49], [0.0, 9.56, 19.81], [2.79, 9.02, 20.07], [5.58, 12.31, 20.27], [5.58, 10.78, 21.01], [1.4, 7.55, 21.67], [4.18, 7.55, 21.67], [2.79, 12.8, 21.83], [4.18, 10.6, 21.99], [1.4, 10.6, 21.99], [5.58, 14.81, 22.65], [5.54, 13.22, 23.18], [2.78, 9.05, 23.6], [0.07, 8.54, 23.91], [2.63, 11.52, 24.22], [5.58, 11.08, 24.23], [2.62, 14.25, 24.29], [2.73, 12.88, 25.26], [3.96, 9.25, 26.04], [1.26, 9.8, 26.18], [0.03, 7.46, 26.44], [1.46, 12.87, 26.4], [4.3, 12.82, 25.94], [2.64, 9.42, 27.14], [2.16, 8.15, 28.15], [5.33, 11.3, 27.43], [3.2, 10.52, 28.3], [1.38, 4.18, 47.19], [4.49, 7.18, 47.03], [2.84, 5.74, 46.09], [0.13, 8.26, 46.16], [4.57, 4.59, 45.38], [1.08, 6.98, 45.04], [1.68, 4.45, 44.57], [3.69, 6.92, 44.32], [5.47, 5.59, 43.49], [2.48, 8.08, 43.47], [3.73, 4.23, 42.66], [1.71, 6.76, 42.23], [1.04, 4.15, 42.07], [4.64, 6.64, 41.63], [2.87, 5.3, 40.84], [0.29, 7.8, 40.83], [4.65, 8.94, 40.02], [0.98, 6.49, 39.52], [1.75, 8.8, 39.5], [3.65, 6.35, 39.0], [5.43, 5.03, 38.18], [2.43, 7.49, 38.19], [3.66, 8.65, 37.39], [1.72, 6.19, 36.88], [1.0, 8.52, 36.85], [4.64, 6.06, 36.35], [2.87, 4.72, 35.55], [0.29, 7.22, 35.55], [4.65, 8.35, 34.74], [1.02, 5.9, 34.31], [1.72, 8.24, 34.14], [3.7, 5.81, 33.7], [5.47, 4.47, 32.88], [2.48, 6.94, 32.88], [3.66, 8.03, 31.93], [1.65, 5.61, 31.78], [1.03, 8.03, 31.35], [4.56, 5.48, 30.96], [2.84, 4.22, 30.33], [0.23, 6.67, 30.19], [4.89, 7.64, 28.97], [1.32, 5.56, 29.17], [1.38, 9.14, 47.19], [4.49, 12.15, 47.03], [2.84, 10.71, 46.09], [0.13, 13.22, 46.16], [4.57, 9.55, 45.38], [1.08, 11.94, 45.04], [1.68, 9.41, 44.57], [3.69, 11.89, 44.32], [5.47, 10.55, 43.49], [2.48, 13.05, 43.47], [3.73, 9.19, 42.66], [1.71, 11.73, 42.23], [1.04, 9.11, 42.07], [4.64, 11.6, 41.63], [2.87, 10.27, 40.84], [0.29, 12.77, 40.83], [4.65, 13.9, 40.02], [0.98, 11.46, 39.52], [1.75, 13.76, 39.5], [3.65, 11.31, 39.0], [5.43, 9.99, 38.18], [2.43, 12.45, 38.19], [3.66, 13.61, 37.39], [1.72, 11.15, 36.88], [1.0, 13.48, 36.85], [4.64, 11.02, 36.35], [2.87, 9.68, 35.55], [0.29, 12.18, 35.55], [4.65, 13.32, 34.74], [1.01, 10.87, 34.31], [1.75, 13.2, 34.17], [3.68, 10.77, 33.75], [5.41, 9.38, 32.88], [2.46, 11.89, 32.91], [3.78, 12.93, 31.96], [1.54, 10.59, 31.86], [1.07, 13.04, 31.51], [4.35, 10.42, 31.15], [2.62, 9.36, 30.21], [5.44, 11.86, 30.58], [4.5, 12.85, 29.33], [0.93, 10.92, 29.42], [1.38, 14.1, 47.19], [4.49, 2.22, 47.03], [2.84, 0.78, 46.09], [0.13, 3.29, 46.16], [4.57, 14.51, 45.38], [1.08, 2.01, 45.04], [1.68, 14.37, 44.57], [3.69, 1.96, 44.32], [5.47, 0.62, 43.49], [2.48, 3.12, 43.47], [3.73, 14.15, 42.66], [1.71, 1.8, 42.23], [1.04, 14.07, 42.07], [4.64, 1.68, 41.63], [2.87, 0.34, 40.84], [0.29, 2.84, 40.83], [4.65, 3.98, 40.02], [0.98, 1.53, 39.52], [1.75, 3.83, 39.5], [3.65, 1.39, 39.0], [5.43, 0.06, 38.18], [2.43, 2.53, 38.19], [3.66, 3.69, 37.39], [1.72, 1.23, 36.88], [1.0, 3.55, 36.85], [4.64, 1.09, 36.35], [2.87, 14.64, 35.55], [0.29, 2.26, 35.55], [4.65, 3.39, 34.74], [1.01, 0.95, 34.26], [1.73, 3.27, 34.19], [3.66, 0.8, 33.71], [5.44, 14.41, 32.93], [2.45, 1.98, 32.9], [3.71, 3.11, 32.12], [1.68, 0.65, 31.66], [1.11, 3.01, 31.49], [4.5, 0.53, 31.07], [2.85, 14.26, 30.06], [0.25, 1.61, 30.31], [4.79, 2.88, 29.48], [0.98, 0.44, 29.07]], "largest_force_eV_per_A": 0.023}, "run_times": ["structure search with the learned potential PET-MAD and D3 (256 atoms): 715 s on 16 vCPUs (AMD EPYC).", "r²SCAN+rVV10 potentials and edges of a bulk crystal in our DFT code, 2 runs (12 to 13 atoms): 4 to 11 s each on 16 vCPUs (AMD EPYC).", "HSE06 band edges of a bulk crystal in our DFT code, 2 runs (12 to 13 atoms): 12 to 22 s each on 16 vCPUs (AMD EPYC).", "r²SCAN+rVV10 relaxation of a slab in our DFT code, 3 runs (126 to 256 atoms): 130 to 1,173 s each on 16 vCPUs (AMD EPYC, Intel Xeon).", "r²SCAN+rVV10 single point of a slab in our DFT code, 3 runs (126 to 256 atoms): 63 to 369 s each on 16 vCPUs (AMD EPYC)."]}